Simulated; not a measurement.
{"series": "Core-level shifts of the host's atoms around a guest on a site of C next to P on a site of C in 4H-SiC", "what_changes": "the guest and the charge, and with them at times the shape or the kind of site", "about": "These values are gathered from the members' own records, and the series may have further members that aren't given here. A pair of members is compared in the methods that have both. The methods disagree on it if two put it in opposite orders, each by more than any stated margin, and it's otherwise too close to tell if one is within that margin. Signs are counted likewise. A percentage is null where the mean size is within the margin. Agreement between methods doesn't show that they're right.", "quantities": [{"quantity": "the Si 2p shift of the defect's own Si, or else of the one whose bonds it changes most, or if our count of bonds finds none, of the one within 5.5 Å that has the largest initial-state shift, against its own site in the perfect crystal (or, if it's on none, the mean of the sites), in eV", "methods_and_checks": ["Each is a ΔSCF shift in VASP, with a whole core hole, on r²SCAN's structure in a cell of 160 sites, and is positive for a higher binding energy. A small v is a vacancy. This method missed its lab check: r²SCAN's shifts of hosts' atoms were a mean 56% off those measured for the same bonds at surfaces, at interfaces and in films, mostly too large at charged defects and too small at neutral ones, and its shifts of guests were 89% off. That of Si–H in silicon had the wrong sign, and no metal's line was checked. In our tests on a few gas molecules, the frozen core of this PAW file for Si made Si 2p shifts about 10% larger than all-electron ΔSCF's in PySCF with bonds to F or Cl, and about 20% with bonds to O."], "members": [{"member": "B_C–P_C(0)", "note": "The Si is on or near a site of its own, 1.9 Å from the nearest part of the defect, and has 2 C at 1.86 to 1.87 Å, 1 B at 1.89 Å and 1 P at 2.15 Å. The site of C that holds B is of kind 2 of 2, which has 4 Si at 1.89 Å in the perfect crystal. The site of C that holds P is of kind 1 of 2, which has 4 Si at 1.88 to 1.90 Å in the perfect crystal.", "r²SCAN": -0.8, "HSE06": -0.78, "PBEsol": -0.73}, {"member": "Cl_C–P_C(0)", "note": "The Si is on or near a site of its own, 2.1 Å from the nearest part of the defect, and has 2 C at 1.81 Å, 1 P at 2.10 Å and 2 Si at 2.42 to 2.43 Å. The site of C that holds Cl is of kind 1 of 2, which has 4 Si at 1.88 to 1.90 Å in the perfect crystal. The site of C that holds P is of kind 2 of 2, which has 4 Si at 1.89 Å in the perfect crystal. Another Si's initial-state shift in r²SCAN is the other way, +0.97 eV against this one's -0.77.", "r²SCAN": -1.24, "HSE06": -1.28, "PBEsol": -1.07}, {"member": "F_C–P_C(+2)", "note": "The Si is on or near a site of its own, 2.2 Å from the nearest part of the defect, and has 2 C at 1.85 to 1.86 Å, 1 P at 2.22 Å and 1 Si at 2.58 Å. The site of C that holds F is of kind 2 of 2, which has 4 Si at 1.89 Å in the perfect crystal. The site of C that holds P is of kind 2 of 2, which has 4 Si at 1.89 Å in the perfect crystal.", "r²SCAN": 0.34, "HSE06": 0.4, "PBEsol": 0.41}, {"member": "F_C–P_C(0)", "note": "The Si is on or near a site of its own, 2.2 Å from the nearest part of the defect, and has 2 C at 1.88 to 2.06 Å, 1 F at 2.16 Å, 1 P at 2.27 Å and 1 Si at 2.38 Å. The site of C that holds F is of kind 2 of 2, which has 4 Si at 1.89 Å in the perfect crystal. The site of C that holds P is of kind 2 of 2, which has 4 Si at 1.89 Å in the perfect crystal. Another Si's initial-state shift in r²SCAN is the other way, +0.58 eV against this one's -0.22.", "r²SCAN": -0.73, "HSE06": -0.64, "PBEsol": -0.62}, {"member": "N_C–P_C(0)", "note": "The Si is on or near a site of its own, 1.9 Å from the nearest part of the defect, and has 2 C at 1.87 to 1.88 Å, 1 N at 1.93 Å, 1 P at 2.29 Å and 3 Si at 2.47 to 2.65 Å. The site of C that holds N is of kind 2 of 2, which has 4 Si at 1.89 Å in the perfect crystal. The site of C that holds P is of kind 1 of 2, which has 4 Si at 1.88 to 1.90 Å in the perfect crystal. Another Si's initial-state shift in r²SCAN is the other way, +0.50 eV against this one's -0.08.", "r²SCAN": -0.47, "HSE06": -0.48, "PBEsol": -0.37}, {"member": "O_C–P_C(+1)", "note": "The Si is on or near a site of its own, 2.2 Å from the nearest part of the defect, and has 2 C at 1.86 to 1.87 Å, 1 P at 2.24 Å, 1 O at 2.35 Å and 1 Si at 2.51 Å. The site of C that holds O is of kind 2 of 2, which has 4 Si at 1.89 Å in the perfect crystal. The site of C that holds P is of kind 2 of 2, which has 4 Si at 1.89 Å in the perfect crystal.", "r²SCAN": -0.04, "HSE06": 0.02, "PBEsol": 0.03}], "agreement": {"margin": 0.1, "all methods": {"on_each_member's_sign": {"agree": 5, "disagree": 0, "too_close_to_tell": 1}, "on_each_pair's_order": {"agree": 14, "disagree": 0, "too_close_to_tell": 1}}, "HSE06 against r²SCAN": {"on_each_member's_sign": {"agree": 5, "disagree": 0, "too_close_to_tell": 1}, "on_each_pair's_order": {"agree": 14, "disagree": 0, "too_close_to_tell": 1}, "mean_difference": 0.03, "mean_absolute_difference_as_percent_of_the_mean_size": 7.7, "mean_absolute_difference_in_changes_between_members_as_percent_of_their_mean_size": 8.6}, "PBEsol against r²SCAN": {"on_each_member's_sign": {"agree": 5, "disagree": 0, "too_close_to_tell": 1}, "on_each_pair's_order": {"agree": 14, "disagree": 0, "too_close_to_tell": 1}, "mean_difference": 0.0983, "mean_absolute_difference_as_percent_of_the_mean_size": 16.3, "mean_absolute_difference_in_changes_between_members_as_percent_of_their_mean_size": 6.2}}}]}